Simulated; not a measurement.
{"material": "I-42d ZnSnAs₂(110) on C2/m Y₂Si₂O₇(010)", "family": "junctions of semiconductors and insulators", "design": {"substrate": "Y2Si2O7", "film": "ZnSnAs2", "fit": 1}, "method": "One abrupt interface between two stoichiometric slabs in vacuum, at 0 K, with the film strained to the substrate. Indices are on the axes of each space group's standard setting. Each crystal was relaxed beforehand in r²SCAN+rVV10 in VASP. The learned potential PET-MAD ranked its faces and endings, and with D3 chose the arrangement, and but for magnetic metals and some other magnets set the film's thinning and inner displacements and each slab's far face, which DFT holds as they are. r²SCAN+rVV10 in our DFT code (PAW, 480 eV, dipole correction) relaxed up to 6 Å on each side of the interface, and the same atoms of each slab alone, for up to three pairs of endings. The values are those of the pair with the highest work of separation less the cost of its two cuts, which is the potential's less what the bare slabs gain in DFT. Band edges are those of the unstrained bulk crystals in HSE06, plus any spin–orbit shift from r²SCAN in VASP, lined up by the atoms' potentials in each slab's middle, and followed to the interface along any field there.", "check_against_measurements": {"summary": "The valence offsets were compared with published measurements on 103 pairs, whatever face was measured, and the conduction offsets on 40, many of them derived from measured gaps. They were 0.91 and 0.93 eV off (root mean square). Half of the valence offsets were within 0.38 eV, but 19 missed by over 1 eV, and the worst by 3.9 eV. Sorted afterwards, those with a face that is said to be made neutral by a partly filled plane, or with a warning of a field, did no better than predicting no change, and those with a gap of over 6 eV were about 1.2 eV off. The work and the dipole are unchecked. About a fifth of the library was added after this comparison: most of its magnets, ordered alloys and semimetals, every crystal of over 24 atoms, and those with Pr, Nd or a noble gas.", "properties": {"valence offset": {"bar": "missed, with a mean error in a change of 0.92 eV, against a bar of 0.35 and 1.76 for predicting no change", "least_change_taken_as_resolved": "0.95 eV"}, "conduction offset": {"bar": "missed, with a mean error in a change of 0.70 eV, against a bar of 0.35 and 1.42 for predicting no change", "least_change_taken_as_resolved": "0.95 eV"}}}, "known_limit": "Our DFT code often warns that a k-mesh, which is shifted off Γ, lacks the crystal's symmetry. For 107 bulk crystals with that warning, the HSE06 gaps were within 0.1 eV of VASP's. Its effect on the slabs is untested.", "warnings": ["Nothing tests how far the two crystals would react in time, or whether this interface could be grown. Other faces, endings or oxygen contents can give very different values."], "caution": "Some of these results are doubtful; see the notes after them.", "substrate": {"formula": "Y2Si2O7", "space_group": "C2/m", "lattice_lengths_A": [6.876, 8.965, 4.718], "face": "(010)", "cells_in_the_ending": 1, "outer_planes_before_relaxing": "Y, O₂ at 0.4 Å, Si₂O₃ at 1.7 Å", "on_the_relaxed_bare_face": "each element's outermost atom lies at a depth of 0.0 Å for Y, 0.1 Å for O and 1.4 Å for Si", "hse06_gap_eV": 6.62, "r2scan_rvv10_gap_without_spin_orbit_coupling_eV": 5.37, "spin_orbit_coupling_included": true, "bare_ionisation_energy_eV": 6.27, "bare_electron_affinity_eV": -0.34}, "film": {"formula": "ZnSnAs2", "space_group": "I-42d", "lattice_lengths_A": [5.851, 5.851, 11.709], "face": "(110)", "cells_in_the_ending": 1, "outer_planes_before_relaxing": "ZnSnAs₂, ZnSnAs₂ at 2.2 Å", "on_the_relaxed_bare_face": "each element's outermost atom lies at a depth of 0.0 Å for As, 0.7 Å for Sn and 0.7 Å for Zn", "note": "The lattice lengths are the unstrained crystal's, and the bare levels the strained film's.", "hse06_gap_eV": 0.64, "r2scan_rvv10_gap_without_spin_orbit_coupling_eV": 0.35, "spin_orbit_coupling_included": true, "bare_ionisation_energy_eV": 5.1, "bare_electron_affinity_eV": 4.46}, "fit": "2 cells of ZnSnAs₂(110) on 3 of Y₂Si₂O₇(010), with [1-1-1] along [100], in 95.3 Å² and 253 atoms; the film is strained by +3.2% and −4.7% in the plane and +1.3% along its normal", "values": {"valence_offset_eV": 3.62, "conduction_offset_eV": -2.36, "work_of_separation_J_per_m2": 0.72, "shortest_distance_across_A": 2.04, "interface_dipole_eV": 2.45, "alignment": "straddling (type I), with the lower conduction edge in ZnSnAs₂ and the higher valence edge in ZnSnAs₂"}, "standard_errors": {}, "definitions": {"valence_offset_eV": "The film's valence edge less the substrate's.", "conduction_offset_eV": "The film's conduction edge less the substrate's.", "work_of_separation_J_per_m2": "The energy to part the interface into two relaxed slabs, with the film still strained.", "shortest_distance_across_A": "The shortest distance between an atom of the substrate and one of the film.", "interface_dipole_eV": "How far joining raises the film's levels against the substrate's, from where a common vacuum level puts them."}, "search": ["the learned potential PET-MAD, with D3's dispersion, relaxed 32 placings, and has a work of separation of 0.76 J/m² for this one", "Y₂Si₂O₇ ends, before relaxing and in one cell of its face, in Y, O₂ at 0.4 Å, Si₂O₃ at 1.7 Å", "ZnSnAs₂ ends, before relaxing and in one cell of its face, in ZnSnAs₂, ZnSnAs₂ at 2.2 Å"], "other_endings": [], "bonding": "shortest distance across 2.04 Å (Zn–O, the film's atom first); contacts within 1.17 times their covalent radii and 0.7 Å of both atoms' shortest: Zn–O 2.1 per nm² at 2.04–2.08 Å, Sn–O 2.1 per nm² at 2.19–2.22 Å, As–Y 4.2 per nm² at 2.71–3.29 Å, Zn–Y 1.0 per nm² at 3.56 Å", "structure": {"cell_A": [[-1.398, 6.732, 0.0], [-14.153, 0.0, 0.0], [0.0, 0.0, 57.6]], "symbols": "Y O O Si Si O O O O O Y Y O O Si Si O O O O O Y Y O O Si Si O O O O O Y Y O O Si Si O O O O O Y Y O O Si Si O O O O O Y Y O O Si Si O O O O O Y Y O O Si Si O O O O O Y Y O O Si Si O O O O O Y Y O O Si Si O O O O O Y Y O O Si Si O O O O O Y Y O O Si Si O O O O O Y Y O O Si Si O O O O O Y Y O O Si Si O O O O O Y Y O O Si Si O O O O O Y Y O O Si Si O O O O O Y As Zn Sn As As Zn Sn As As Zn Sn As As Zn Sn As As Zn Sn As As Zn Sn As As Zn Sn As As Zn Sn As As Zn Sn As As Zn Sn As As Zn Sn As As Zn Sn As As Zn Sn As As Zn Sn As As Zn Sn As As Zn Sn As As Zn Sn As As Zn Sn As As Zn Sn As As Zn Sn As As Zn Sn As As Zn Sn As", "substrate_atoms": 165, "positions_from_the_learned_potential_A": [[-10.14, 3.37, 6.65], [-8.57, 1.82, 6.7], [-6.98, 4.91, 6.7], [-7.76, 5.27, 8.07], [-7.8, 1.46, 8.07], [-8.48, 6.73, 8.07], [-9.02, 4.23, 8.22], [-6.54, 2.5, 8.22], [-6.82, 5.16, 9.42], [-8.73, 1.57, 9.42], [-10.14, 3.37, 9.95], [-9.44, 0.0, 10.86], [-9.42, 4.97, 11.3], [-6.13, 1.76, 11.3], [-7.06, 1.9, 12.63], [-8.49, 4.84, 12.63], [-7.78, 3.37, 12.63], [-8.26, 0.81, 12.63], [-7.29, 5.93, 12.63], [-6.14, 1.78, 13.97], [-9.41, 4.96, 13.97], [-9.44, 0.0, 14.37], [-10.13, 3.37, 15.38], [-8.72, 1.59, 15.78], [-6.84, 5.14, 15.78], [-7.76, 5.26, 17.12], [-7.79, 1.47, 17.12], [-7.08, 0.0, 17.12], [-8.96, 4.17, 17.12], [-6.59, 2.56, 17.12], [-6.84, 5.14, 18.46], [-8.72, 1.59, 18.46], [-10.13, 3.37, 18.85], [-9.44, 0.0, 19.86], [-9.41, 4.96, 20.26], [-6.14, 1.78, 20.26], [-7.06, 1.9, 21.6], [-8.49, 4.84, 21.6], [-7.78, 3.37, 21.6], [-8.26, 0.81, 21.6], [-7.29, 5.93, 21.6], [-6.11, 1.78, 22.92], [-9.45, 4.94, 22.92], [-9.41, 0.02, 23.37], [-10.22, 3.37, 24.27], [-8.68, 1.73, 24.63], [-6.81, 5.06, 24.69], [-7.8, 5.3, 25.98], [-7.74, 1.48, 25.97], [-7.04, 0.03, 25.66], [-9.03, 4.23, 25.94], [-6.52, 2.56, 26.11], [-7.04, 5.14, 27.39], [-8.66, 1.51, 27.27], [-10.0, 3.13, 27.52], [-5.42, 3.37, 6.65], [-3.86, 1.82, 6.7], [-2.26, 4.91, 6.7], [-3.04, 5.27, 8.07], [-3.08, 1.46, 8.07], [-3.76, 6.73, 8.07], [-4.3, 4.23, 8.22], [-1.82, 2.5, 8.22], [-2.1, 5.16, 9.42], [-4.01, 1.57, 9.42], [-5.42, 3.37, 9.95], [-4.72, 0.0, 10.86], [-4.7, 4.97, 11.3], [-1.42, 1.76, 11.3], [-2.34, 1.9, 12.63], [-3.77, 4.84, 12.63], [-3.06, 3.37, 12.63], [-3.54, 0.81, 12.63], [-2.57, 5.93, 12.63], [-1.42, 1.78, 13.97], [-4.7, 4.96, 13.97], [-4.72, 0.0, 14.37], [-5.42, 3.37, 15.38], [-4.0, 1.59, 15.78], [-2.12, 5.14, 15.78], [-3.04, 5.26, 17.12], [-3.07, 1.47, 17.12], [-2.36, 0.0, 17.12], [-4.24, 4.17, 17.12], [-1.87, 2.56, 17.12], [-2.12, 5.14, 18.46], [-4.0, 1.59, 18.46], [-5.42, 3.37, 18.85], [-4.72, 0.0, 19.86], [-4.7, 4.96, 20.26], [-1.42, 1.78, 20.26], [-2.34, 1.9, 21.6], [-3.77, 4.84, 21.6], [-3.06, 3.37, 21.6], [-3.54, 0.81, 21.6], [-2.57, 5.93, 21.6], [-1.42, 1.8, 22.94], [-4.69, 4.97, 22.94], [-6.13, 6.72, 23.36], [-5.39, 3.35, 24.32], [-4.09, 1.52, 24.93], [-2.13, 5.16, 24.69], [-3.01, 5.33, 26.05], [-3.06, 1.51, 26.18], [-2.3, 0.07, 26.18], [-4.26, 4.29, 26.04], [-1.87, 2.59, 25.96], [-2.01, 5.1, 27.31], [-3.7, 1.99, 27.65], [-5.5, 3.72, 27.71], [-0.7, 3.37, 6.65], [-13.29, 1.82, 6.7], [-11.7, 4.91, 6.7], [-12.47, 5.27, 8.07], [-12.52, 1.46, 8.07], [-13.2, 6.73, 8.07], [-13.74, 4.23, 8.22], [-11.25, 2.5, 8.22], [-11.54, 5.16, 9.42], [-13.45, 1.57, 9.42], [-0.7, 3.37, 9.95], [-14.15, 0.0, 10.86], [-14.14, 4.97, 11.3], [-10.85, 1.76, 11.3], [-11.78, 1.9, 12.63], [-13.21, 4.84, 12.63], [-12.49, 3.37, 12.63], [-12.98, 0.81, 12.63], [-12.01, 5.93, 12.63], [-10.85, 1.78, 13.97], [-14.13, 4.96, 13.97], [-0.0, 0.0, 14.37], [-0.7, 3.37, 15.38], [-13.43, 1.59, 15.78], [-11.55, 5.14, 15.78], [-12.48, 5.26, 17.12], [-12.51, 1.47, 17.12], [-11.79, 0.0, 17.12], [-13.68, 4.17, 17.12], [-11.31, 2.56, 17.12], [-11.55, 5.14, 18.46], [-13.43, 1.59, 18.46], [-0.7, 3.37, 18.85], [-0.0, 0.0, 19.86], [-14.13, 4.96, 20.26], [-10.85, 1.78, 20.26], [-11.78, 1.9, 21.6], [-13.21, 4.84, 21.6], [-12.49, 3.37, 21.6], [-12.98, 0.81, 21.6], [-12.01, 5.93, 21.6], [-10.89, 1.74, 22.95], [-14.11, 4.96, 22.95], [-0.01, 0.0, 23.32], [-14.8, 3.37, 24.32], [-13.52, 1.48, 24.86], [-11.56, 5.18, 24.88], [-12.45, 5.23, 26.26], [-12.63, 1.32, 26.22], [-13.27, 6.62, 26.28], [-13.63, 4.08, 26.17], [-11.42, 2.42, 26.09], [-11.54, 5.0, 27.61], [-13.59, 1.42, 27.56], [-0.75, 3.29, 27.71], [-6.36, 1.29, 50.88], [-3.94, 1.52, 50.24], [-1.57, 6.64, 50.28], [-4.01, 6.35, 50.95], [-3.26, 3.23, 48.66], [-4.47, 5.37, 48.73], [-7.01, 0.2, 48.59], [-6.91, 4.81, 48.48], [-3.79, 6.49, 46.61], [-14.1, 0.23, 46.48], [-3.83, 1.92, 46.49], [-6.45, 1.52, 46.39], [-7.15, 4.9, 44.49], [-14.78, 3.61, 44.39], [-4.53, 5.28, 44.4], [-3.07, 3.14, 44.31], [-6.26, 1.46, 42.39], [-3.82, 1.93, 42.31], [-14.1, 0.24, 42.3], [-3.96, 6.58, 42.21], [-3.26, 3.21, 40.3], [-4.52, 5.3, 40.2], [-14.79, 3.6, 40.21], [-6.96, 4.82, 40.12], [-3.77, 6.51, 38.2], [-14.09, 0.25, 38.12], [-3.83, 1.92, 38.11], [-6.45, 1.53, 38.02], [-7.15, 4.9, 36.11], [-7.01, 0.25, 36.01], [-4.53, 5.28, 36.02], [-3.07, 3.14, 35.93], [-6.24, 1.49, 34.03], [-3.78, 1.91, 33.87], [-14.07, 0.27, 33.88], [-3.92, 6.54, 33.82], [-3.22, 3.04, 31.75], [-4.3, 5.25, 31.79], [-14.77, 3.53, 31.93], [-6.83, 4.94, 31.84], [-3.92, 5.97, 29.52], [-1.64, 6.58, 28.67], [-3.93, 1.33, 29.74], [-6.57, 1.35, 29.44], [-14.14, 4.66, 50.88], [-11.71, 4.88, 50.24], [-7.95, 3.27, 50.28], [-10.38, 2.98, 50.95], [-11.04, 6.59, 48.66], [-10.84, 2.0, 48.73], [-14.79, 3.57, 48.59], [-13.29, 1.45, 48.48], [-10.16, 3.12, 46.61], [-7.72, 3.6, 46.48], [-11.61, 5.29, 46.49], [-14.22, 4.89, 46.39], [-13.52, 1.53, 44.49], [-7.01, 0.25, 44.39], [-10.91, 1.92, 44.4], [-10.85, 6.51, 44.31], [-14.03, 4.82, 42.39], [-11.6, 5.3, 42.31], [-7.72, 3.6, 42.3], [-10.34, 3.21, 42.21], [-11.03, 6.58, 40.3], [-10.89, 1.93, 40.2], [-7.02, 0.24, 40.21], [-13.33, 1.46, 40.12], [-10.15, 3.14, 38.2], [-7.71, 3.61, 38.12], [-11.61, 5.29, 38.11], [-14.23, 4.9, 38.02], [-13.52, 1.53, 36.11], [-14.78, 3.61, 36.01], [-10.91, 1.92, 36.02], [-10.85, 6.51, 35.93], [-14.03, 4.85, 34.07], [-11.6, 5.32, 33.9], [-7.72, 3.62, 33.93], [-10.35, 3.23, 33.89], [-11.03, 6.66, 31.89], [-11.15, 1.85, 32.08], [-7.02, 0.3, 31.83], [-13.46, 1.32, 31.57], [-10.17, 3.03, 30.23], [-7.78, 3.34, 30.37], [-11.62, 5.11, 29.82], [-14.18, 5.04, 29.88]], "relaxed_positions_A": [[-10.14, 3.37, 6.65], [-8.57, 1.82, 6.7], [-6.98, 4.91, 6.7], [-7.76, 5.27, 8.07], [-7.8, 1.46, 8.07], [-8.48, 6.73, 8.07], [-9.02, 4.23, 8.22], [-6.54, 2.5, 8.22], [-6.82, 5.16, 9.42], [-8.73, 1.57, 9.42], [-10.14, 3.37, 9.95], [-9.44, 0.0, 10.86], [-9.42, 4.97, 11.3], [-6.13, 1.76, 11.3], [-7.06, 1.9, 12.63], [-8.49, 4.84, 12.63], [-7.78, 3.37, 12.63], [-8.26, 0.81, 12.63], [-7.29, 5.93, 12.63], [-6.14, 1.78, 13.97], [-9.41, 4.96, 13.97], [-9.44, 0.0, 14.37], [-10.13, 3.37, 15.38], [-8.72, 1.59, 15.78], [-6.84, 5.14, 15.78], [-7.76, 5.26, 17.12], [-7.79, 1.47, 17.12], [-7.08, 0.0, 17.12], [-8.96, 4.17, 17.12], [-6.59, 2.56, 17.12], [-6.84, 5.14, 18.46], [-8.72, 1.59, 18.46], [-10.13, 3.37, 18.85], [-9.44, 0.0, 19.86], [-9.41, 4.96, 20.26], [-6.14, 1.78, 20.26], [-7.06, 1.9, 21.6], [-8.49, 4.84, 21.6], [-7.78, 3.37, 21.6], [-8.26, 0.81, 21.6], [-7.29, 5.93, 21.6], [-6.11, 1.78, 22.92], [-9.44, 4.95, 22.92], [-9.41, 0.01, 23.37], [-10.23, 3.37, 24.27], [-8.68, 1.73, 24.62], [-6.79, 5.05, 24.69], [-7.8, 5.3, 25.96], [-7.73, 1.48, 25.95], [-7.02, 0.04, 25.62], [-9.04, 4.24, 25.92], [-6.52, 2.57, 26.1], [-7.06, 5.13, 27.38], [-8.66, 1.51, 27.25], [-9.98, 3.13, 27.52], [-5.42, 3.37, 6.65], [-3.86, 1.82, 6.7], [-2.26, 4.91, 6.7], [-3.04, 5.27, 8.07], [-3.08, 1.46, 8.07], [-3.76, 6.73, 8.07], [-4.3, 4.23, 8.22], [-1.82, 2.5, 8.22], [-2.1, 5.16, 9.42], [-4.01, 1.57, 9.42], [-5.42, 3.37, 9.95], [-4.72, 0.0, 10.86], [-4.7, 4.97, 11.3], [-1.42, 1.76, 11.3], [-2.34, 1.9, 12.63], [-3.77, 4.84, 12.63], [-3.06, 3.37, 12.63], [-3.54, 0.81, 12.63], [-2.57, 5.93, 12.63], [-1.42, 1.78, 13.97], [-4.7, 4.96, 13.97], [-4.72, 0.0, 14.37], [-5.42, 3.37, 15.38], [-4.0, 1.59, 15.78], [-2.12, 5.14, 15.78], [-3.04, 5.26, 17.12], [-3.07, 1.47, 17.12], [-2.36, 0.0, 17.12], [-4.24, 4.17, 17.12], [-1.87, 2.56, 17.12], [-2.12, 5.14, 18.46], [-4.0, 1.59, 18.46], [-5.42, 3.37, 18.85], [-4.72, 0.0, 19.86], [-4.7, 4.96, 20.26], [-1.42, 1.78, 20.26], [-2.34, 1.9, 21.6], [-3.77, 4.84, 21.6], [-3.06, 3.37, 21.6], [-3.54, 0.81, 21.6], [-2.57, 5.93, 21.6], [-1.42, 1.79, 22.94], [-4.69, 4.97, 22.93], [-6.13, 6.72, 23.37], [-5.38, 3.35, 24.32], [-4.07, 1.53, 24.92], [-2.13, 5.16, 24.69], [-3.01, 5.33, 26.06], [-3.06, 1.52, 26.19], [-2.3, 0.08, 26.18], [-4.25, 4.29, 26.05], [-1.87, 2.6, 25.98], [-2.0, 5.1, 27.31], [-3.73, 1.98, 27.64], [-5.51, 3.73, 27.73], [-0.7, 3.37, 6.65], [-13.29, 1.82, 6.7], [-11.7, 4.91, 6.7], [-12.47, 5.27, 8.07], [-12.52, 1.46, 8.07], [-13.2, 6.73, 8.07], [-13.74, 4.23, 8.22], [-11.25, 2.5, 8.22], [-11.54, 5.16, 9.42], [-13.45, 1.57, 9.42], [-0.7, 3.37, 9.95], [-14.15, 0.0, 10.86], [-14.14, 4.97, 11.3], [-10.85, 1.76, 11.3], [-11.78, 1.9, 12.63], [-13.21, 4.84, 12.63], [-12.49, 3.37, 12.63], [-12.98, 0.81, 12.63], [-12.01, 5.93, 12.63], [-10.85, 1.78, 13.97], [-14.13, 4.96, 13.97], [0.0, 0.0, 14.37], [-0.7, 3.37, 15.38], [-13.43, 1.59, 15.78], [-11.55, 5.14, 15.78], [-12.48, 5.26, 17.12], [-12.51, 1.47, 17.12], [-11.79, 0.0, 17.12], [-13.68, 4.17, 17.12], [-11.31, 2.56, 17.12], [-11.55, 5.14, 18.46], [-13.43, 1.59, 18.46], [-0.7, 3.37, 18.85], [0.0, 0.0, 19.86], [-14.13, 4.96, 20.26], [-10.85, 1.78, 20.26], [-11.78, 1.9, 21.6], [-13.21, 4.84, 21.6], [-12.49, 3.37, 21.6], [-12.98, 0.81, 21.6], [-12.01, 5.93, 21.6], [-10.89, 1.74, 22.94], [-14.12, 4.96, 22.94], [-0.01, 0.0, 23.32], [-14.81, 3.37, 24.33], [-13.51, 1.49, 24.84], [-11.57, 5.17, 24.87], [-12.45, 5.22, 26.24], [-12.62, 1.33, 26.2], [-13.27, 6.62, 26.26], [-13.64, 4.08, 26.17], [-11.41, 2.42, 26.09], [-11.53, 5.0, 27.59], [-13.58, 1.44, 27.54], [-0.74, 3.29, 27.72], [-6.36, 1.29, 50.89], [-3.94, 1.52, 50.25], [-1.57, 6.64, 50.29], [-4.0, 6.35, 50.96], [-3.26, 3.23, 48.67], [-4.46, 5.37, 48.74], [-7.01, 0.2, 48.6], [-6.91, 4.81, 48.49], [-3.79, 6.49, 46.62], [-14.1, 0.24, 46.49], [-3.83, 1.92, 46.5], [-6.45, 1.53, 46.4], [-7.15, 4.9, 44.5], [-14.78, 3.62, 44.4], [-4.53, 5.29, 44.41], [-3.07, 3.14, 44.32], [-6.26, 1.46, 42.4], [-3.82, 1.93, 42.32], [-14.09, 0.24, 42.31], [-3.96, 6.58, 42.22], [-3.26, 3.22, 40.31], [-4.52, 5.3, 40.21], [-14.79, 3.6, 40.22], [-6.96, 4.83, 40.13], [-3.77, 6.51, 38.21], [-14.08, 0.25, 38.13], [-3.83, 1.92, 38.12], [-6.45, 1.53, 38.03], [-7.15, 4.9, 36.12], [-7.0, 0.25, 36.02], [-4.53, 5.29, 36.03], [-3.07, 3.14, 35.94], [-6.24, 1.48, 34.03], [-3.78, 1.92, 33.88], [-14.08, 0.28, 33.89], [-3.91, 6.54, 33.83], [-3.22, 3.04, 31.72], [-4.28, 5.26, 31.79], [-14.77, 3.54, 31.94], [-6.83, 4.93, 31.84], [-3.9, 5.98, 29.51], [-1.61, 6.59, 28.64], [-3.92, 1.32, 29.72], [-6.56, 1.36, 29.49], [-14.14, 4.66, 50.89], [-11.71, 4.89, 50.25], [-7.95, 3.28, 50.29], [-10.38, 2.99, 50.96], [-11.04, 6.59, 48.67], [-10.84, 2.0, 48.74], [-14.79, 3.57, 48.6], [-13.29, 1.45, 48.49], [-10.16, 3.13, 46.62], [-7.72, 3.6, 46.49], [-11.61, 5.29, 46.5], [-14.22, 4.89, 46.4], [-13.52, 1.53, 44.5], [-7.0, 0.25, 44.4], [-10.9, 1.92, 44.41], [-10.84, 6.51, 44.32], [-14.03, 4.83, 42.4], [-11.6, 5.3, 42.32], [-7.72, 3.6, 42.31], [-10.34, 3.22, 42.22], [-11.03, 6.58, 40.31], [-10.89, 1.93, 40.21], [-7.02, 0.24, 40.22], [-13.33, 1.46, 40.13], [-10.14, 3.14, 38.21], [-7.71, 3.62, 38.13], [-11.6, 5.29, 38.12], [-14.22, 4.9, 38.03], [-13.52, 1.53, 36.12], [-14.78, 3.62, 36.02], [-10.9, 1.92, 36.03], [-10.84, 6.51, 35.94], [-14.04, 4.85, 34.07], [-11.61, 5.32, 33.91], [-7.71, 3.62, 33.95], [-10.33, 3.24, 33.9], [-11.03, 6.66, 31.88], [-11.16, 1.85, 32.11], [-7.03, 0.28, 31.86], [-13.48, 1.32, 31.57], [-10.21, 3.01, 30.22], [-7.82, 3.32, 30.4], [-11.62, 5.12, 29.8], [-14.19, 5.07, 29.9]], "largest_force_eV_per_A": 0.041}, "notes_on_the_results": {"warnings": ["The joined cell has rearranged, moving an atom of Zn in ZnSnAs₂ by 1.2 Å, and another search could end elsewhere."]}, "run_times": ["structure search with the learned potential PET-MAD and D3 (253 atoms): 751 s on 16 vCPUs (AMD EPYC).", "r²SCAN+rVV10 potentials and edges of a bulk crystal in our DFT code, 2 runs (8 to 11 atoms): 6 s each on 16 vCPUs (AMD EPYC).", "HSE06 band edges of a bulk crystal in our DFT code, 2 runs (8 to 11 atoms): 8 to 9 s each on 16 vCPUs (AMD EPYC).", "r²SCAN+rVV10 relaxation of a slab in our DFT code, 3 runs (88 to 253 atoms): 235 to 2,289 s each on 16 vCPUs (Intel Xeon).", "r²SCAN+rVV10 single point of a slab in our DFT code, 3 runs (88 to 253 atoms): 125 to 653 s each on 16 vCPUs (Intel Xeon)."]}